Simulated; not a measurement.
{"title": "Ordered monolayers of R–SiMe₂(NMe₂) (R = 1H,1H,2H,2H-perfluorodecyl) on hydroxylated rutile SnO₂(110), with 4.7 terminal OH and 4.7 bridging OH per nm²", "method": "Plane-wave PAW DFT in VASP 6.6.1, at 0 K with no vibrations. rev-vdW-DF2 relaxed the structures, and r²SCAN+rVV10, optB88-vdW and BEEF-vdW are single points on those. The three vdW-DFs use VASP's recommended PAW datasets at 500 eV, and r²SCAN+rVV10 harder ones at 600 eV. The single points have real-space projectors, a dipole correction and on a metal a finer mesh of k-points than the relaxations. Smearing is Gaussian, of 0.15 eV on a metal and otherwise 0.03, and energies are extrapolated to none. At each density, rigid molecules with extended chains were packed from random starts, the learned potential PET-MAD-S with D3 relaxed and varied the best of those, and DFT relaxed the lowest few. The free molecule is the lowest of up to four conformers, with its chain extended.", "known_errors": "This kind of calculation missed our marks against measured monolayers, each of which was compared at its measured density, or else at the one with the lowest energy per molecule. For 33 layers the change of work function was off by 0.5 to 0.6 eV (69 to 87%, by the functional), mostly too negative, which is about as poor as guessing one value. Only 8 of those were measured from a clean face, and there rev-vdW-DF2 was off by 0.4 eV (56%). The tilts of 22 were off by 23° (109%), mostly too large. The thicknesses of 13 were off by 18%, and the densities of 18 by 19%, both mostly too small. The energies are unchecked. A second, harder search of 55 random layers found a packing over 0.1 eV lower for 3 of them, by up to 0.3 eV (16%). It moved their changes of work function, which depend strongly on the packing, by about 0.14 eV (12%) on average, and by up to 1.6 eV. Finer k-points moved 16 layers' energies by at most 0.02 eV (0.3% on average). The layer is a perfect crystal with at most three molecules in its cell, on a flat face. So small a cell can space the heads unevenly, which overstates a layer's crowding. A real layer has disordered chains, domains and pinholes, and may rebuild the face, as thiolates do on Cu, Ag and Au by binding adatoms. The search started from the stated form of the head, with acidic protons free to move, so another form may be lower. No barrier to forming the layer, or to its falling apart, was calculated. The energies leave out the entropy that a gas loses on binding, and any solvent, so they don't by themselves say which density forms. ", "face": {"name": "hydroxylated rutile SnO₂(110), with 4.7 terminal OH and 4.7 bridging OH per nm²", "made": "The slab was cut from the bulk crystal, with 4 trilayers, of which the lowest 2 are held. Water was split on it, at places that were sought with the learned potential PET-MAD and ranked in r²SCAN+rVV10. Its back has the same ending, which is held too. It keeps the lattice constants of r²SCAN+rVV10, and was relaxed again in each layer's own cell.", "caveat": "Binding on this face changes with the number of layers. On the bare slab, split water is bound about 0.1 eV (6%) more weakly than with five or six."}, "molecule": {"formula": "C₁₄H₁₆F₁₇NSi", "smiles": "CN(C)[Si](C)(C)CCC(F)(F)C(F)(F)C(F)(F)C(F)(F)C(F)(F)C(F)(F)C(F)(F)C(F)(F)F", "R": "1H,1H,2H,2H-perfluorodecyl"}, "equation": "O–H* + R–SiMe₂(NMe₂) → O–SiMe₂R* + HNMe₂", "notation": "* marks what is on the face, and a negative energy is downhill from the clean face and the gas. A tilt is from the face's normal, and the thickness runs from the clean face's highest atom to each molecule's highest, both other than H, and is averaged over the cell's molecules. The change of work function is that of the vacuum level over the face, against that under the slab. It leaves out band bending.", "layers": [{"molecules_per_nm²": 3.11, "area_per_molecule_Å²": 32.2, "molecules_in_the_cell": 2, "k_points": "2×3", "energy_of_the_equation_per_molecule_eV": {"rev-vdW-DF2": -0.82, "r²SCAN+rVV10": -1.08, "optB88-vdW": -1.41, "BEEF-vdW": -0.74}, "energy_per_area_in_rev-vdW-DF2_eV_per_nm²": -2.6, "change_of_work_function_eV": {"rev-vdW-DF2": 0.92, "r²SCAN+rVV10": 0.98, "optB88-vdW": 0.93, "BEEF-vdW": 0.94}, "tilt_of_each_tail_degrees": [28, 29], "thickness_Å": 13.3, "gauche_bonds_within_the_cell's_tails": 0, "each_molecule's_bonds_to_the_face_Å": ["Si–O 1.70", "Si–O 1.74"], "packings_relaxed_with_the_potential": 80, "DFT's_other_packings_above_it_eV_per_molecule": [0.05, 0.08]}, {"molecules_per_nm²": 2.33, "area_per_molecule_Å²": 42.9, "molecules_in_the_cell": 1, "k_points": "3×3", "energy_of_the_equation_per_molecule_eV": {"rev-vdW-DF2": -1.28, "r²SCAN+rVV10": -1.47, "optB88-vdW": -1.82, "BEEF-vdW": -1.37}, "energy_per_area_in_rev-vdW-DF2_eV_per_nm²": -3.0, "change_of_work_function_eV": {"rev-vdW-DF2": 0.49, "r²SCAN+rVV10": 0.53, "optB88-vdW": 0.49, "BEEF-vdW": 0.5}, "tilt_of_each_tail_degrees": [48], "thickness_Å": 11.5, "gauche_bonds_within_the_cell's_tails": 0, "each_molecule's_bonds_to_the_face_Å": ["Si–O 1.69"], "packings_relaxed_with_the_potential": 80, "DFT's_other_packings_above_it_eV_per_molecule": [0.07, 0.09]}], "between_the_densities": {"molecules_per_nm²_with_the_lowest_energy_per_molecule": {"rev-vdW-DF2": 2.33, "r²SCAN+rVV10": 2.33, "optB88-vdW": 2.33, "BEEF-vdW": 2.33}, "one_density_is_within_0.05_eV_of_the_lowest_in_every_method": true, "energy_of_each_added_molecule_eV": {"from 2.33 to 3.11 per nm²": {"rev-vdW-DF2": 0.6, "r²SCAN+rVV10": 0.1, "optB88-vdW": -0.2, "BEEF-vdW": 1.2}}, "note": "An added molecule's energy is a small difference between two layers, which magnifies their errors several times."}, "structure_of_one_layer": {"molecules_per_nm²": 2.33, "cell_Å": [[5.242, 3.666, 0.0], [-3.845, 5.499, 0.0], [0.0, 0.0, 54.0]], "atoms_Å": ["O -0.92 6.79 1.44 held", "H -0.40 7.47 1.00 held", "O 3.25 6.51 2.10 held", "H 2.72 7.25 1.69 held", "O 3.20 3.79 3.24 held", "Sn -0.59 3.63 3.46 held", "Sn -1.19 7.28 3.39 held", "O -1.75 5.30 3.63 held", "O 0.80 4.44 4.74 held", "O 2.57 1.90 5.45 held", "Sn 0.71 4.57 6.80 held", "O -1.35 4.72 6.71 held", "O 2.76 4.42 6.85 held", "Sn -2.53 6.41 6.74 held", "O -3.81 5.45 8.05 held", "O -1.98 2.83 8.88", "Sn 1.99 5.52 10.21", "O 3.17 3.84 10.06", "O 0.81 7.21 10.25", "Sn -0.02 0.03 10.13", "O -1.87 2.68 11.52", "O -0.11 0.19 12.21", "O -1.40 4.82 13.37", "Sn -1.99 2.85 13.59", "Sn 3.89 2.82 13.50", "O 0.08 2.67 13.81", "O -3.81 5.43 14.89", "H -3.26 4.63 15.29", "O -2.45 3.33 15.53", "H 2.10 6.35 15.82", "O 1.70 8.63 1.44 held", "H -3.02 5.64 1.00 held", "O 0.63 4.68 2.10 held", "H 0.10 5.42 1.69 held", "O 0.58 1.95 3.24 held", "Sn 2.03 5.46 3.46 held", "Sn 1.43 9.11 3.39 held", "O 0.87 7.13 3.63 held", "O 3.42 6.27 4.74 held", "O -0.05 0.07 5.45 held", "Sn -1.91 2.74 6.80 held", "O 1.27 6.56 6.71 held", "O 0.14 2.59 6.85 held", "Sn 0.09 8.24 6.74 held", "O -1.19 7.28 8.05 held", "O 0.65 4.66 8.87", "Sn -0.62 3.69 10.19", "O 0.55 2.01 10.04", "O -1.80 5.37 10.25", "Sn 2.60 1.86 10.13", "O 0.75 4.50 11.52", "O 2.47 2.03 12.22", "O 1.19 6.63 13.25", "Sn 0.65 4.66 13.62", "Sn 1.26 0.99 13.54", "O 2.72 4.49 13.79", "O -1.15 7.26 14.90", "H -0.60 6.51 15.32", "O 0.46 5.20 15.61", "Si 0.43 4.46 17.13", "C -0.94 5.29 18.10", "C 0.29 2.61 17.07", "C 2.10 4.81 17.96", "C 2.28 4.02 19.27", "C 3.72 4.07 19.73", "F 4.11 5.38 19.95", "F 4.56 3.55 18.75", "C 4.05 3.28 21.03", "F 3.52 2.02 20.92", "F 3.45 3.90 22.09", "C 5.60 3.12 21.31", "F 6.06 2.04 20.61", "F 6.25 4.24 20.87", "C 5.96 2.92 22.82", "F 5.10 2.01 23.36", "F 5.82 4.12 23.46", "C 7.43 2.40 23.04", "F 7.45 1.05 22.85", "F 8.26 2.98 22.11", "C 8.00 2.72 24.46", "F 7.02 2.48 25.39", "F 8.34 4.04 24.52", "C 9.25 1.85 24.84", "F 8.82 0.62 25.23", "F 10.06 1.71 23.75", "C 10.12 2.43 26.00", "F 11.02 1.50 26.38", "F 9.34 2.76 27.05", "F 10.80 3.53 25.59", "H -1.94 5.08 17.67", "H -0.80 6.38 18.12", "H -0.95 4.93 19.14", "H 1.20 2.17 16.63", "H -0.58 2.26 16.50", "H 0.20 2.22 18.09", "H 2.25 5.89 18.15", "H 2.88 4.50 17.24", "H 2.02 2.96 19.15", "H 1.65 4.42 20.09"]}, "run_times": ["rev-vdW-DF2 relaxation of a molecule in VASP, with the learned potential PET-MAD-S choosing the steps, 4 runs (49 atoms): 867 to 4,683 s each on 32 vCPUs (AMD EPYC).", "single points of a molecule in VASP, in rev-vdW-DF2, optB88-vdW, BEEF-vdW (49 atoms): 1,238 s on 32 vCPUs (AMD EPYC).", "single points of a molecule in VASP, in r²SCAN+rVV10 (49 atoms): 1,118 s on 32 vCPUs (AMD EPYC).", "rev-vdW-DF2 relaxation of a molecule in VASP, with the learned potential PET-MAD-S choosing the steps (10 atoms): 458 s on 8 vCPUs (AMD EPYC).", "single points of a molecule in VASP, in rev-vdW-DF2, optB88-vdW, BEEF-vdW (10 atoms): 708 s on 8 vCPUs (AMD EPYC).", "single points of a molecule in VASP, in r²SCAN+rVV10 (10 atoms): 599 s on 8 vCPUs (AMD EPYC).", "search over packings with the learned potential PET-MAD-S and D3 (168 atoms): 1,531 s on 32 vCPUs (Intel Xeon).", "rev-vdW-DF2 relaxation in VASP, with the learned potential PET-MAD-S choosing the steps, 11 runs (60 to 168 atoms): 541 to 3,087 s each on 32 vCPUs (AMD EPYC, Intel Xeon).", "single points in VASP, in rev-vdW-DF2, optB88-vdW, BEEF-vdW, 4 runs (60 to 168 atoms): 720 to 3,098 s each on 32 vCPUs (AMD EPYC, Intel Xeon).", "single points in VASP, in r²SCAN+rVV10, 4 runs (60 to 168 atoms): 1,717 to 5,072 s each on 32 vCPUs (AMD EPYC, Intel Xeon).", "single points in VASP, in rev-vdW-DF2, with spin, 2 runs (99 to 168 atoms): 1,006 to 3,810 s each on 32 vCPUs (AMD EPYC, Intel Xeon).", "search over packings with the learned potential PET-MAD-S and D3 (99 atoms): 551 s on 16 vCPUs (Intel Xeon)."]}